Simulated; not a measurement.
{"series": "Single impacts of He at 25 eV on a rearranged form of bare β-Si₃N₄(0001), along the normal", "what_changes": "the aim", "about": "These values are gathered from the members' own records, and the series may have further members that aren't given here. A pair of members is compared in the methods that have both. The methods disagree on it if two put it in opposite orders, each by more than any stated margin, and it's otherwise too close to tell if one is within that margin. Signs are counted likewise. A percentage is null where the mean size is within the margin. Agreement between methods doesn't show that they're right.", "quantities": [{"quantity": "the share of its energy that the projectile takes away, in %", "methods_and_checks": ["Each value is from one trajectory of a neutral atom into a slab at rest, by Born–Oppenheimer dynamics in VASP in the functional that is named. It hasn't been checked against measurements. The periodic cells are small, which can change what leaves and the damage. Such cells were tested against much larger ones with Ar, on a learned potential. Where either cell lost an atom off its top, both lost as many in about 70%. The counts of broken bonds differed by 28% of their mean. Bonds are judged by distance."], "members": [{"member": "a point 0.1 Å from the highest Si atom", "note": "In r²SCAN: The He is reflected, and keeps 16.30 eV (65.2% of its energy). Nothing else leaves within 137 fs. No bond is left broken or new. Its own record lists a doubt.", "r²SCAN": 65.2}, {"member": "point 1 of an evenly scattered sequence", "note": "In r²SCAN: The He is reflected, and keeps 16.52 eV (66.1% of its energy). Nothing else leaves within 106 fs. No bond is left broken or new. Its own record lists a doubt.", "r²SCAN": 66.1}]}, {"quantity": "the projectile's greatest depth beneath the host's highest atom, in Å", "methods_and_checks": ["Each value is from one trajectory of a neutral atom into a slab at rest, by Born–Oppenheimer dynamics in VASP in the functional that is named. It hasn't been checked against measurements."], "members": [{"member": "a point 0.1 Å from the highest Si atom", "note": "Its own record lists a doubt.", "r²SCAN": -0.11}, {"member": "point 1 of an evenly scattered sequence", "note": "Its own record lists a doubt.", "r²SCAN": 1.41}]}, {"quantity": "the greatest kinetic energy of any of the slab's atoms, in eV", "methods_and_checks": ["Each value is from one trajectory of a neutral atom into a slab at rest, by Born–Oppenheimer dynamics in VASP in the functional that is named. It hasn't been checked against measurements."], "members": [{"member": "a point 0.1 Å from the highest Si atom", "note": "Its own record lists a doubt.", "r²SCAN": 7.61}, {"member": "point 1 of an evenly scattered sequence", "note": "Its own record lists a doubt.", "r²SCAN": 3.48}]}, {"quantity": "the potential energy at the step with the greatest force on the projectile, in eV", "methods_and_checks": ["Single points in VASP on structures from one r²SCAN trajectory for each member, counted from the slab at rest and the projectile far away. All the methods share those structures, and what an impact leaves is partly chance, so their agreement doesn't make a jump between members a trend. No such energy has been checked against a measurement."], "members": [{"member": "a point 0.1 Å from the highest Si atom", "note": "Its own record lists a doubt.", "r²SCAN": 21.5, "r²SCAN+rVV10": 21.47, "PBEsol": 21.6, "RPBE": 22.22}, {"member": "point 1 of an evenly scattered sequence", "note": "Its own record lists a doubt.", "r²SCAN": 16.33, "r²SCAN+rVV10": 16.3, "PBEsol": 16.24, "RPBE": 16.91}], "agreement": {"margin": 0.2, "all methods": {"on_each_member's_sign": {"agree": 2, "disagree": 0}, "on_each_pair's_order": {"agree": 1, "disagree": 0}}, "r²SCAN+rVV10 against r²SCAN": {"on_each_member's_sign": {"agree": 2, "disagree": 0}, "on_each_pair's_order": {"agree": 1, "disagree": 0}, "mean_difference": -0.03, "mean_absolute_difference_as_percent_of_the_mean_size": 0.2, "mean_absolute_difference_in_changes_between_members_as_percent_of_their_mean_size": 0.0}, "PBEsol against r²SCAN": {"on_each_member's_sign": {"agree": 2, "disagree": 0}, "on_each_pair's_order": {"agree": 1, "disagree": 0}, "mean_difference": 0.005, "mean_absolute_difference_as_percent_of_the_mean_size": 0.5, "mean_absolute_difference_in_changes_between_members_as_percent_of_their_mean_size": 3.7}, "RPBE against r²SCAN": {"on_each_member's_sign": {"agree": 2, "disagree": 0}, "on_each_pair's_order": {"agree": 1, "disagree": 0}, "mean_difference": 0.65, "mean_absolute_difference_as_percent_of_the_mean_size": 3.4, "mean_absolute_difference_in_changes_between_members_as_percent_of_their_mean_size": 2.7}}}]}